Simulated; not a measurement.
{"formula": "YCm4N5", "space_group": "I4/m", "property": "band gap", "method": {"name": "HSE06, without phonons or spin–orbit coupling", "program": "dft"}, "notes": ["HSE06 exaggerates a metal's splitting of the spins, and can make a half-metal of one that really has no such gap, or no moments.", "The calculation keeps the crystal's symmetry, so it could miss a gap that needs orbitals or charges to order, or atoms to pair.", "The remaining notes are on the crystal's structure and ground state.", "Nearly all the compounds of Cm from which the hull is built are copies of like elements' compounds, so a missing competing phase is likelier than usual.", "r²SCAN can choose the wrong magnetic order in a metal."], "caution": "Some of these results are doubtful; see the notes after them.", "structure": {"cell": {"a": 7.92, "c": 5.008}, "sites": [["Y", "2a", 0, 0, 0], ["Cm", "8h", 0.2009, 0.3995, 0], ["N", "2b", 0, 0, 0.5], ["N", "8h", 0.099, 0.7045, 0]], "relaxed_in": "r²SCAN", "starting_structure": "a guess, made by putting other elements into another crystal's structure, with its cell estimated from like compounds, by learned potentials and a fit to DFT's volumes"}, "values": {"band_gap_eV": 0.0, "gap_of_one_spin_eV": 2.06}, "ground_state": {"method": "r²SCAN", "program": "dft", "energy_above_hull_meV_per_atom": 8, "band_gap_eV": 0.0, "band_gap_with_spin_orbit_eV": 0.0, "magnetic_order": "ferromagnetic"}, "notes_on_the_results": {"notes": ["The valence and conduction bands overlap, by at least 0.66 eV.", "It is a half-metal in HSE06: the minority spin has a gap of 2.06 eV, with the Fermi level about 1.6 eV above the gap's lower edge.", "In r²SCAN it isn't a half-metal."], "on_the_method": {"known_error": "In our tests HSE06 and r²SCAN disagreed on which magnets are half-metals, as on Co₂MnSi and Co₂FeSi, and we have no test of one spin's gap against measurement."}}, "run_times": {"this_property": ["HSE06 single point with band energies (10 atoms, 6×6×6 k-mesh, bands at 6 k-points, spin-polarised): 6.0 min on 16 vCPUs (AMD EPYC).", "HSE06 single point with band energies (10 atoms, 6×6×6 k-mesh, bands at 6 k-points, spin-polarised): 4.0 min on 32 vCPUs (AMD EPYC).", "PBEsol+U single point, 3 runs (10 atoms, 3×3×3 k-mesh, spin-polarised): 5 to 6 s each on 4 vCPUs (AMD EPYC), summing to 16 s.", "PBEsol+U search for the lowest filling of the orbitals (10 atoms, 3×3×3 k-mesh, spin-polarised, light settings): 5 s on 4 vCPUs (Intel Xeon).", "Together these used 3.8 vCPU-hours."]}}